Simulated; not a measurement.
{"formula": "Y3Al5", "space_group": "Cmcm", "property": "plasma frequency and Fermi velocity", "method": {"name": "r²SCAN", "program": "The DFT code and BoltzTraP2 26.3.1", "known_error": "In our tests on 28 metals, its plasma frequencies missed the measured ones by 13% in the median and were mostly too high, most of all in the magnets Fe and FeSn, at 1.7 and 2.6 times the measured."}, "notes": ["BoltzTraP2 interpolated the bands from 1859 irreducible k-points. The sums over the Fermi surface are at 300 K, without spin–orbit coupling. The plasma frequency is Drude's, unscreened. All electrons are taken to have one mean free path λ, which isn't calculated. Correlations that make electrons heavier are left out."], "structure": {"cell": {"a": 9.456, "b": 7.611, "c": 9.818}, "sites": [["Y", "4c", 0, 0.1411, 0.25], ["Y", "8e", 0.2981, 0, 0], ["Al", "4c", 0, 0.533, 0.25], ["Al", "8f", 0, 0.1848, 0.5589], ["Al", "8g", 0.205, 0.7938, 0.25]], "relaxed_in": "r²SCAN", "starting_structure": "a guess, made by putting other elements into another crystal's structure, and relaxing or resizing it with learned potentials"}, "values": {"plasma_frequency_eV": 3.29, "rms_fermi_velocity_1e5_m_per_s": 4.26, "resistivity_times_mean_free_path_1e-16_ohm_m2": 20.2, "lowest_plasma_frequency_eV": 2.66, "highest_plasma_frequency_eV": 3.82, "resistivity_times_mean_free_path_along_best_axis_1e-16_ohm_m2": 15.7, "resistivity_times_mean_free_path_along_worst_axis_1e-16_ohm_m2": 28.4}, "ground_state": {"method": "r²SCAN", "program": "dft", "energy_above_hull_meV_per_atom": 56, "magnetic_order": "none"}, "notes_on_the_results": {"notes": ["The plasma frequency is 3.82 eV along c, 3.30 along a and 2.66 along b, with a root mean square of 3.29. On their own k-mesh, these sums have 0.50 states per eV and atom at the Fermi level.", "The resistivity times λ is 15.7 × 10⁻¹⁶ Ω m² along c, 20.2 along a and 28.4 along b, with a harmonic mean of 20.2."]}, "run_times": {"this_property": ["r²SCAN single point with band energies, 10 runs (16 atoms, 144 k-points): from 11 s (bands at 125 k-points) to 38 s (bands at 929 k-points) on 16 vCPUs, summing to 3.9 min.", "BoltzTraP2, band interpolation and Boltzmann transport, 5 runs (16 atoms): from 3 s (9 bands, 50 irreducible k-points) to 20 s (10 bands, 1,859 irreducible k-points) on 4 vCPUs (AMD EPYC), summing to 34 s.", "Together these used 65 vCPU-minutes."]}}